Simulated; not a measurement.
{"formula": "Y2VPd9", "space_group": "P4/mmm", "property": "magnetic ground state among collinear orders", "method": {"name": "r²SCAN", "program": "dft", "known_error": "On metals of V to Ni other than oxides and halides in our tests, it told rightly whether a magnet has a net moment or is an antiferromagnet in 82 of 96, made strong magnets' net moments 14% too large on average, and gave moments to 13 of 22 that have no magnetic order. Its competing phases and elements may have used any of our builds. Put on one zero, their energies agreed within 0.13 meV per atom in nine of ten, but about one magnetic run in fifty ended in another state."}, "notes": ["The moments are spins alone, and a site's is that within a sphere whose radius is about 0.4 of its atom's shortest bond.", "Plain r²SCAN's moments in the antiferromagnetic metals that we tested were about right where the measured ones are large, but 1 to 2 μB too high where those are about 2 μB or less. Plain r²SCAN also gives moments, small or large, to many metals that have no magnetic order."], "caution": "Some of these results are doubtful; see the notes after them.", "structure": {"cell": {"a": 4.024, "c": 12.055}, "sites": [["Y", "2g", 0, 0, 0.3285], ["V", "1a", 0, 0, 0], ["Pd", "1c", 0.5, 0.5, 0], ["Pd", "2e", 0, 0.5, 0.5], ["Pd", "2h", 0.5, 0.5, 0.3256], ["Pd", "4i", 0, 0.5, 0.1509]], "relaxed_in": "r²SCAN", "starting_structure": "a guess, made by putting other elements into a known structure and scaling its cell"}, "values": {"magnetic_order": "antiferromagnetic", "kind_of_order_is_decided_in_this_method": true, "net_moment_μB_per_formula_unit": 0.0, "site_moments_μB": {"V": [1.7, -1.7]}, "list_of_orders": [{"order": "the ground state's order (spins opposed in all of the V–V pairs at 4.02 Å and all at 12.05 Å)", "energy_meV_per_magnetic_atom": -76}, {"order": "spins opposed in all of the V–V pairs at 4.02 Å and none at 12.05 Å", "energy_meV_per_magnetic_atom": -70}, {"order": "spins opposed in half of the V–V pairs at 4.02 Å and all at 12.05 Å", "energy_meV_per_magnetic_atom": -7.8}, {"order": "spins opposed in half of the V–V pairs at 4.02 Å and none at 12.05 Å", "energy_meV_per_magnetic_atom": -5.6}, {"order": "parallel spins", "energy_meV_per_magnetic_atom": 0}]}, "ground_state": {"method": "r²SCAN", "program": "dft", "energy_above_hull_meV_per_atom": 9}, "notes_on_the_results": {"notes": ["By their coarse meshes of k-points, the list's energies can be several meV off.", "Spins are opposed in all of the V–V pairs at 4.02 Å and in none at 5.69 Å. The spins form alternating (111) layers, 2.8 Å apart.", "This is the lowest state found from seven collinear starts. The list's distances and energies, per V, are from rougher runs with fewer k-points, on the structure relaxed from parallel spins. With the full k-points, and relaxed only where that promised a gain, this state lies 64 meV per V below parallel spins. Relaxing this order promised next to no gain, so its structure is the one to which the parallel start relaxed. The list leaves out further states, from −2.4 up."]}}